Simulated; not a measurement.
{"material": "F-43m InSb(100) on R-3m NaTlO₂(10-14)", "family": "junctions of semiconductors and insulators", "design": {"substrate": "NaTlO2", "film": "InSb", "fit": 1}, "method": "One abrupt interface between two stoichiometric slabs in vacuum, at 0 K, with the film strained to the substrate. Indices are on the axes of each space group's standard setting. Each crystal was relaxed beforehand in r²SCAN+rVV10 in VASP. The learned potential PET-MAD ranked its faces and endings, and with D3 chose the arrangement, and but for magnetic metals and some other magnets set the film's thinning and inner displacements and each slab's far face, which DFT holds as they are. r²SCAN+rVV10 in our DFT code (PAW, 480 eV, dipole correction) relaxed up to 6 Å on each side of the interface, and the same atoms of each slab alone, for up to three pairs of endings. The values are those of the pair with the highest work of separation less the cost of its two cuts, which is the potential's less what the bare slabs gain in DFT. Band edges are those of the unstrained bulk crystals in HSE06, plus any spin–orbit shift from r²SCAN in VASP, lined up by the atoms' potentials in each slab's middle, and followed to the interface along any field there.", "check_against_measurements": {"summary": "The valence offsets were compared with published measurements on 103 pairs, whatever face was measured, and the conduction offsets on 40, many of them derived from measured gaps. They were 0.91 and 0.93 eV off (root mean square). Half of the valence offsets were within 0.38 eV, but 19 missed by over 1 eV, and the worst by 3.9 eV. Sorted afterwards, those with a face that is said to be made neutral by a partly filled plane, or with a warning of a field, did no better than predicting no change, and those with a gap of over 6 eV were about 1.2 eV off. The work and the dipole are unchecked. About a fifth of the library was added after this comparison: most of its magnets, ordered alloys and semimetals, every crystal of over 24 atoms, and those with Pr, Nd or a noble gas.", "properties": {"valence offset": {"bar": "missed, with a mean error in a change of 0.92 eV, against a bar of 0.35 and 1.76 for predicting no change", "least_change_taken_as_resolved": "0.95 eV"}, "conduction offset": {"bar": "missed, with a mean error in a change of 0.70 eV, against a bar of 0.35 and 1.42 for predicting no change", "least_change_taken_as_resolved": "0.95 eV"}}}, "known_limit": "Our DFT code often warns that a k-mesh, which is shifted off Γ, lacks the crystal's symmetry. For 107 bulk crystals with that warning, the HSE06 gaps were within 0.1 eV of VASP's. Its effect on the slabs is untested.", "warnings": ["Nothing tests how far the two crystals would react in time, or whether this interface could be grown. Other faces, endings or oxygen contents can give very different values."], "caution": "Some of these results are doubtful; see the notes after them.", "substrate": {"formula": "NaTlO2", "space_group": "R-3m", "lattice_lengths_A": [3.357, 3.357, 16.242], "face": "(10-14)", "cells_in_the_ending": 1, "outer_planes_before_relaxing": "NaTlO₂, NaTlO₂ at 2.4 Å", "on_the_relaxed_bare_face": "each element's outermost atom lies at a depth of 0.0 Å for O, 0.0 Å for Na and 0.1 Å for Tl", "hse06_gap_eV": 1.83, "r2scan_rvv10_gap_without_spin_orbit_coupling_eV": 1.05, "spin_orbit_coupling_included": true, "bare_ionisation_energy_eV": 6.0, "bare_electron_affinity_eV": 4.18}, "film": {"formula": "InSb", "space_group": "F-43m", "lattice_lengths_A": [6.528, 6.528, 6.528], "face": "(100)", "cells_in_the_ending": 2, "outer_planes_before_relaxing": "In, Sb₂ at 1.6 Å", "on_the_relaxed_bare_face": "each element's outermost atom lies at a depth of 0.0 Å for In and 0.1 Å for Sb", "note": "The lattice lengths are the unstrained crystal's, and the bare levels the strained film's.", "hse06_gap_eV": 0.09, "r2scan_rvv10_gap_without_spin_orbit_coupling_eV": 0.09, "spin_orbit_coupling_included": true, "bare_ionisation_energy_eV": 4.46, "bare_electron_affinity_eV": 4.37}, "fit": "2 cells of InSb(100) on 2 of NaTlO₂(10-14), with [001] along [20-2-1], in 44.7 Å² and 108 atoms; the film is strained by +2.8% and +2.0% in the plane and −2.8% along its normal", "values": {"valence_offset_eV": 2.08, "conduction_offset_eV": 0.34, "work_of_separation_J_per_m2": 0.75, "shortest_distance_across_A": 2.12, "interface_dipole_eV": 0.53, "alignment": "a broken gap (type III), with the lower conduction edge in NaTlO₂ and the higher valence edge in InSb"}, "standard_errors": {"valence_offset_eV": 0.2, "conduction_offset_eV": 0.2, "interface_dipole_eV": 0.2}, "definitions": {"valence_offset_eV": "The film's valence edge less the substrate's.", "conduction_offset_eV": "The film's conduction edge less the substrate's.", "work_of_separation_J_per_m2": "The energy to part the interface into two relaxed slabs, with the film still strained.", "shortest_distance_across_A": "The shortest distance between an atom of the substrate and one of the film.", "interface_dipole_eV": "How far joining raises the film's levels against the substrate's, from where a common vacuum level puts them.", "standard_errors": "Rough allowances for tied endings, a field in a slab, charge in r²SCAN's bands or a semimetal's gap on the k-mesh. They aren't statistical, and leave out the method's own error."}, "search": ["the learned potential PET-MAD, with D3's dispersion, relaxed 32 placings of 2 pairs of endings, and has a work of separation of 0.77 J/m² for this one", "NaTlO₂ ends, before relaxing and in one cell of its face, in NaTlO₂, NaTlO₂ at 2.4 Å", "InSb(100) is made neutral by a partly filled outer plane, and ends, before relaxing and in 2 cells of its face, in In, Sb₂ at 1.6 Å"], "other_endings": ["in the same DFT with InSb ending in Sb, In₂ at 1.6 Å, which ranks 0.07 J/m² behind: valence offset +1.70 eV, conduction offset −0.04 eV, dipole +0.88 eV and work of separation 0.95 J/m², with a bare ionisation energy of 5.19 eV for InSb and Sb–O nearest across (its joined cell's furthest atom, of In, moved 1.47 Å; less sure, for a field in a slab and a rearranged joined cell)"], "bonding": "shortest distance across 2.12 Å (In–O, the film's atom first); contacts within 1.17 times their covalent radii and 0.7 Å of both atoms' shortest: In–O 2.2 per nm² at 2.12 Å, Sb–Tl 2.2 per nm² at 3.03 Å, Sb–Na 2.2 per nm² at 3.22 Å", "structure": {"cell_A": [[0.0, 6.658, 0.0], [-6.713, 0.0, 0.0], [0.0, 0.0, 57.6]], "symbols": "O Na Tl O O Na Tl O O Na Tl O O Na Tl O O Na Tl O O Na Tl O O Na Tl O O Na Tl O O Na Tl O O Na Tl O O Na Tl O O Na Tl O O Na Tl O O Na Tl O O Na Tl O O Na Tl O O Na Tl O O Na Tl O O Na Tl O O Na Tl O In Sb Sb In In Sb Sb In In Sb Sb In In Sb Sb In In Sb Sb In In Sb Sb In In Sb Sb In", "substrate_atoms": 80, "positions_from_the_learned_potential_A": [[-3.35, 6.57, 6.99], [-1.68, 4.78, 7.02], [-1.67, 1.35, 7.1], [-3.36, 2.93, 7.11], [-1.68, 1.55, 9.41], [-3.36, 6.44, 9.45], [-3.36, 3.1, 9.43], [-1.68, 4.68, 9.49], [-3.36, 3.23, 11.73], [-1.68, 1.47, 11.8], [-1.68, 4.8, 11.8], [-3.36, 6.38, 11.86], [-1.68, 4.92, 14.1], [-3.36, 3.16, 14.16], [-3.36, 6.49, 14.16], [-1.68, 1.41, 14.23], [-3.36, 6.61, 16.46], [-1.68, 4.86, 16.53], [-1.68, 1.53, 16.53], [-3.36, 3.1, 16.59], [-1.68, 1.65, 18.83], [-3.36, 6.55, 18.89], [-3.36, 3.22, 18.89], [-1.68, 4.79, 18.96], [-3.36, 3.34, 21.19], [-1.68, 1.58, 21.25], [-1.68, 4.91, 21.25], [-3.36, 6.49, 21.32], [-1.68, 5.03, 23.55], [-3.36, 3.27, 23.62], [-3.36, 6.6, 23.62], [-1.68, 1.52, 23.68], [-3.37, 0.07, 25.92], [-1.68, 4.94, 25.96], [-1.67, 1.65, 25.95], [-3.37, 3.22, 26.02], [-1.67, 1.68, 28.21], [-3.3, 6.62, 28.29], [-0.05, 3.28, 28.47], [-1.76, 4.76, 28.39], [-6.71, 6.57, 6.99], [-5.03, 4.78, 7.02], [-5.03, 1.35, 7.1], [-0.01, 2.93, 7.11], [-5.04, 1.55, 9.41], [-0.0, 6.44, 9.45], [-0.0, 3.1, 9.43], [-5.04, 4.68, 9.49], [-6.71, 3.23, 11.73], [-5.03, 1.47, 11.8], [-5.03, 4.8, 11.8], [-6.71, 6.38, 11.86], [-5.03, 4.92, 14.1], [-6.71, 3.16, 14.16], [-6.71, 6.49, 14.16], [-5.03, 1.41, 14.23], [-6.71, 6.61, 16.46], [-5.03, 4.86, 16.53], [-5.03, 1.53, 16.53], [-6.71, 3.1, 16.59], [-5.03, 1.65, 18.83], [-6.71, 6.55, 18.89], [-6.71, 3.22, 18.89], [-5.03, 4.79, 18.96], [-6.71, 3.34, 21.19], [-5.03, 1.58, 21.25], [-5.03, 4.91, 21.25], [-6.71, 6.49, 21.32], [-5.03, 5.03, 23.55], [-6.71, 3.27, 23.62], [-6.71, 6.6, 23.62], [-5.03, 1.52, 23.68], [-6.7, 0.06, 25.94], [-5.04, 4.96, 25.95], [-5.04, 1.65, 25.97], [-6.69, 3.22, 26.13], [-4.96, 1.86, 28.31], [-0.11, 6.59, 28.32], [-3.32, 3.3, 28.3], [-5.05, 4.95, 28.72], [-4.96, 1.75, 50.52], [-0.15, 3.66, 50.6], [-3.04, 6.51, 50.61], [-1.6, 1.76, 48.95], [-4.95, 5.09, 48.94], [-3.28, 3.42, 47.34], [-6.62, 0.11, 47.34], [-4.95, 1.77, 45.77], [-1.6, 5.1, 45.77], [-6.63, 3.43, 44.18], [-3.27, 0.1, 44.18], [-1.6, 1.77, 42.6], [-4.95, 5.1, 42.6], [-3.27, 3.43, 41.01], [-6.63, 0.1, 41.01], [-4.95, 1.77, 39.42], [-1.6, 5.1, 39.42], [-6.63, 3.43, 37.84], [-3.27, 0.1, 37.84], [-1.6, 1.77, 36.25], [-4.95, 5.1, 36.25], [-3.28, 3.44, 34.7], [-6.63, 0.09, 34.69], [-4.92, 1.72, 33.09], [-1.64, 5.13, 33.07], [-0.08, 3.25, 31.54], [-3.02, 0.38, 31.47], [-4.9, 5.14, 30.81]], "relaxed_positions_A": [[-3.35, 6.57, 6.99], [-1.68, 4.78, 7.02], [-1.67, 1.35, 7.1], [-3.36, 2.93, 7.11], [-1.68, 1.55, 9.41], [-3.36, 6.44, 9.45], [-3.36, 3.1, 9.43], [-1.68, 4.68, 9.49], [-3.36, 3.23, 11.73], [-1.68, 1.47, 11.8], [-1.68, 4.8, 11.8], [-3.36, 6.38, 11.86], [-1.68, 4.92, 14.1], [-3.36, 3.16, 14.16], [-3.36, 6.49, 14.16], [-1.68, 1.41, 14.23], [-3.36, 6.61, 16.46], [-1.68, 4.86, 16.53], [-1.68, 1.53, 16.53], [-3.36, 3.1, 16.59], [-1.68, 1.65, 18.83], [-3.36, 6.55, 18.89], [-3.36, 3.22, 18.89], [-1.68, 4.79, 18.96], [-3.36, 3.34, 21.19], [-1.68, 1.58, 21.25], [-1.68, 4.91, 21.25], [-3.36, 6.49, 21.32], [-1.68, 5.03, 23.55], [-3.36, 3.27, 23.62], [-3.36, 6.6, 23.62], [-1.68, 1.52, 23.68], [-3.38, 0.06, 25.9], [-1.67, 4.93, 25.97], [-1.67, 1.65, 25.95], [-3.38, 3.22, 26.02], [-1.68, 1.66, 28.19], [-3.31, 6.62, 28.27], [-0.06, 3.25, 28.52], [-1.77, 4.75, 28.39], [-6.71, 6.57, 6.99], [-5.03, 4.78, 7.02], [-5.03, 1.35, 7.1], [-0.01, 2.93, 7.11], [-5.04, 1.55, 9.41], [-0.0, 6.44, 9.45], [-0.0, 3.1, 9.43], [-5.04, 4.68, 9.49], [-6.71, 3.23, 11.73], [-5.03, 1.47, 11.8], [-5.03, 4.8, 11.8], [-6.71, 6.38, 11.86], [-5.03, 4.92, 14.1], [-6.71, 3.16, 14.16], [-6.71, 6.49, 14.16], [-5.03, 1.41, 14.23], [-6.71, 6.61, 16.46], [-5.03, 4.86, 16.53], [-5.03, 1.53, 16.53], [-6.71, 3.1, 16.59], [-5.03, 1.65, 18.83], [-6.71, 6.55, 18.89], [-6.71, 3.22, 18.89], [-5.03, 4.79, 18.96], [-6.71, 3.34, 21.19], [-5.03, 1.58, 21.25], [-5.03, 4.91, 21.25], [-6.71, 6.49, 21.32], [-5.03, 5.03, 23.55], [-6.71, 3.27, 23.62], [-6.71, 6.6, 23.62], [-5.03, 1.52, 23.68], [-6.7, 0.05, 25.92], [-5.05, 4.95, 25.97], [-5.05, 1.65, 25.98], [-6.69, 3.21, 26.15], [-4.95, 1.84, 28.31], [-0.13, 6.56, 28.31], [-3.33, 3.3, 28.3], [-5.04, 4.94, 28.69], [-4.95, 1.76, 50.56], [-0.14, 3.67, 50.64], [-3.03, 6.52, 50.64], [-1.59, 1.77, 48.99], [-4.94, 5.1, 48.98], [-3.27, 3.43, 47.37], [-6.61, 0.12, 47.38], [-4.94, 1.78, 45.8], [-1.58, 5.1, 45.8], [-6.62, 3.44, 44.22], [-3.26, 0.11, 44.22], [-1.58, 1.78, 42.63], [-4.94, 5.1, 42.63], [-3.26, 3.44, 41.05], [-6.62, 0.11, 41.05], [-4.94, 1.78, 39.46], [-1.58, 5.1, 39.46], [-6.62, 3.44, 37.87], [-3.26, 0.11, 37.87], [-1.58, 1.78, 36.29], [-4.94, 5.1, 36.29], [-3.28, 3.44, 34.71], [-6.63, 0.09, 34.71], [-4.89, 1.7, 33.12], [-1.66, 5.15, 33.1], [-0.04, 3.29, 31.55], [-2.98, 0.42, 31.44], [-4.86, 5.17, 30.79]], "largest_force_eV_per_A": 0.021}, "notes_on_the_results": {"warnings": ["InSb's bare levels, and so the dipole, are those of its partly filled plane, and may be far from a real surface's. So may the line-up, where the crystals hardly bond.", "r²SCAN inverts InSb's bands, at least with spin–orbit coupling, so its shifts are those of its p and s levels at Γ, which were told apart once beforehand. Its edges are less sure for that.", "In r²SCAN's narrower gaps the two crystals' bands overlap, so charge that passes between them may make the offsets too small.", "Alone, the slab of InSb has rearranged, moving an atom of In by 1.4 Å, much as in the joined cell. Its bare levels are that slab's, and the work is measured against it."]}, "run_times": ["structure search with the learned potential PET-MAD and D3 (108 atoms): 136 s on 16 vCPUs (Intel Xeon).", "r²SCAN+rVV10 potentials and edges of a bulk crystal in our DFT code, 2 runs (2 to 4 atoms): 5 to 12 s each on 16 vCPUs (AMD EPYC).", "HSE06 band edges of a bulk crystal in our DFT code, 2 runs (2 to 4 atoms): 6 to 7 s each on 16 vCPUs (AMD EPYC).", "r²SCAN+rVV10 relaxation of a slab in our DFT code, 5 runs (28 to 108 atoms): 65 to 403 s each on 16 vCPUs (AMD EPYC, Intel Xeon).", "r²SCAN+rVV10 single point of a slab in our DFT code, 5 runs (28 to 108 atoms): 26 to 175 s each on 16 vCPUs (AMD EPYC)."]}